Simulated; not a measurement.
{"formula": "Ra2B5O9I", "space_group": "Pnn2", "property": "a calculation that gave no result", "of": {"calculation": "the study of a defect", "settings": {"put": "vacancy", "on": "Ra", "light": true}}, "method": {"name": "the study of a defect, for the crystal as relaxed in r²SCAN", "program": "VASP 6.6.1"}, "notes": ["The remaining notes are on the crystal's structure and ground state.", "Nearly all the compounds of Ra from which the hull is built are copies of like elements' compounds, so a missing competing phase is likelier than usual.", "The gap in r²SCAN is typically 20 to 30% too narrow, by our tests.", "With spin–orbit coupling a gap in r²SCAN is usually too narrow, so it needn't be nearer the real one than the gap without."], "caution": "The crystal's structure or ground state is in some doubt; see the notes after the results.", "structure": {"cell": {"a": 12.027, "b": 11.881, "c": 6.745}, "sites": [["Ra", "4c", 0.0218, 0.2125, 0], ["Ra", "4c", 0.2235, 0.5451, 0.1549], ["B", "4c", 0.0477, 0.7324, 0.4697], ["B", "4c", 0.1763, 0.2963, 0.5], ["B", "4c", 0.216, 0.7156, 0.6782], ["B", "4c", 0.232, 0.8121, 0.3431], ["B", "4c", 0.2571, 0.9851, 0.1334], ["O", "4c", 0.062, 0.2763, 0.418], ["O", "4c", 0.0923, 0.7193, 0.654], ["O", "4c", 0.1212, 0.7542, 0.3134], ["O", "4c", 0.1851, 0.2625, 0.7092], ["O", "4c", 0.1997, 0.4193, 0.4837], ["O", "4c", 0.2168, 0.9342, 0.3009], ["O", "4c", 0.2417, 0.7301, 0.8853], ["O", "4c", 0.2432, 0.0989, 0.0977], ["O", "4c", 0.2326, 0.3, 0.0496], ["I", "2a", 0, 0, 0.6393], ["I", "2b", 0, 0.5, -0.1325]], "relaxed_in": "r²SCAN", "starting_structure": "a guess, made by putting other elements into a known structure and scaling its cell"}, "ground_state": {"method": "r²SCAN", "program": "our DFT code", "energy_above_hull_meV_per_atom": 8, "magnetic_order": "none"}, "notes_on_the_results": {"notes": ["It was stopped before it finished.", "The remaining notes are on the crystal's structure and ground state.", "The crystal's relaxation moved far from the starting structure.", "The ground state's band edges weren't searched for again with spin–orbit coupling, so its gap with that may be too wide."]}, "run_times": {"this_calculation": ["Our DFT code, r²SCAN single point (68 atoms, 12 k-points): 42 s on 16 vCPUs (Intel Xeon).", "Our DFT code, HSE06 single point with band energies (68 atoms, 4 k-points, bands at 1 k-point): 6.4 min on 32 vCPUs (Intel Xeon).", "Our DFT code, r²SCAN DFPT Γ-point phonons, permittivity and Born charges with their ground state (68 atoms, 12 k-points, 96-point k-mesh for the field's response in a reduced basis): 90 min on 32 vCPUs (Intel Xeon).", "Our DFT code, r²SCAN single point with band energies (68 atoms, 45 k-points, bands at 4 k-points): 2.2 min on 16 vCPUs (Intel Xeon).", "pydefect, finite-size charge corrections, 64 runs: 2 to 5 s each on 4 vCPUs, summing to 2.9 min."]}}